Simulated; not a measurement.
{"series": "Adsorption of AcOH on β-Si₃N₄(0001)", "what_changes": "how the surface is ended", "about": "These values are gathered from the members' own records, and the series may have further members that aren't given here. A pair of members is compared in the methods that have both. The methods disagree on it if two put it in opposite orders, each by more than any stated margin, and it's otherwise too close to tell if one is within that margin. Signs are counted likewise. A percentage is null where the mean size is within the margin. Agreement between methods doesn't show that they're right.", "quantities": [{"quantity": "adsorption energy, in eV", "methods_and_checks": ["Plane-wave PAW DFT, with one adsorbate in a periodic slab's cell. A learned potential proposed the poses, r²SCAN+rVV10 relaxed the best, and the other functionals took its lowest structure, which they relaxed again on metals and left as it was elsewhere, so another form may be lower in them. Each value is for the lowest structure found in which the adsorbate stays whole, counted from the clean slab and the free adsorbate, and is negative for binding. A member that reacted in every start, or in effect in its lowest structure, is missing. Reactions weren't searched for and no barrier was calculated, so a member with no remark on a lower product may be only metastable too. Members can also differ in their cell, as each one's coverage shows, and unlike surfaces in their slab's thickness and in how fully they're ended."], "members": [{"member": "bare β-Si₃N₄(0001)", "note": "0.7 per nm²; O bonded to the surface's Si at 1.65 Å; counted from a metastable form of the clean slab; the search also met a lower product of a reaction, at -6.06 eV in r²SCAN+rVV10; its class is unchecked against measurements", "r²SCAN+rVV10": -2.87, "rev-vdW-DF2": -2.59, "RPBE-D3": -2.21, "HSE06-D3": -2.88, "ωB97M-V": -2.93}, {"member": "β-Si₃N₄(0001) with 6.0 Cl and 6.0 NH per nm²", "note": "0.7 per nm²; hydrogen-bonded; its class is unchecked against measurements", "r²SCAN+rVV10": -0.3, "rev-vdW-DF2": -0.26, "RPBE-D3": -0.25, "HSE06-D3": -0.29, "ωB97M-V": -0.31}, {"member": "β-Si₃N₄(0001) with 6.0 F and 6.0 NH per nm²", "note": "0.7 per nm²; hydrogen-bonded; its class is unchecked against measurements", "r²SCAN+rVV10": -0.67, "rev-vdW-DF2": -0.59, "RPBE-D3": -0.56, "HSE06-D3": -0.64, "ωB97M-V": -0.67}, {"member": "β-Si₃N₄(0001) with 6.0 Si–H and 6.0 NH per nm²", "note": "0.7 per nm²; hydrogen-bonded; its class is unchecked against measurements", "r²SCAN+rVV10": -0.56, "rev-vdW-DF2": -0.5, "RPBE-D3": -0.53, "HSE06-D3": -0.56, "ωB97M-V": -0.56}, {"member": "β-Si₃N₄(0001) with 6.0 NH₂ and 6.0 NH per nm²", "note": "0.7 per nm²; hydrogen-bonded; its class is unchecked against measurements", "r²SCAN+rVV10": -0.76, "rev-vdW-DF2": -0.69, "RPBE-D3": -0.72, "HSE06-D3": -0.74, "ωB97M-V": -0.67}, {"member": "β-Si₃N₄(0001) with 6.0 OH and 6.0 NH per nm²", "note": "0.7 per nm²; hydrogen-bonded; counted from a metastable form of the clean slab; its class is unchecked against measurements", "r²SCAN+rVV10": -0.83, "rev-vdW-DF2": -0.73, "RPBE-D3": -0.64, "HSE06-D3": -0.79, "ωB97M-V": -0.82}], "agreement": {"margin": 0.05, "all methods": {"on_each_member's_sign": {"agree": 6, "disagree": 0}, "on_each_pair's_order": {"agree": 12, "disagree": 1, "too_close_to_tell": 2}}, "rev-vdW-DF2 against r²SCAN+rVV10": {"on_each_member's_sign": {"agree": 6, "disagree": 0}, "on_each_pair's_order": {"agree": 14, "disagree": 0, "too_close_to_tell": 1}, "mean_difference": 0.105, "mean_absolute_difference_as_percent_of_the_mean_size": 10.5, "mean_absolute_difference_in_changes_between_members_as_percent_of_their_mean_size": 9.7}, "RPBE-D3 against r²SCAN+rVV10": {"on_each_member's_sign": {"agree": 6, "disagree": 0}, "on_each_pair's_order": {"agree": 13, "disagree": 1, "too_close_to_tell": 1}, "mean_difference": 0.18, "mean_absolute_difference_as_percent_of_the_mean_size": 18.0, "mean_absolute_difference_in_changes_between_members_as_percent_of_their_mean_size": 26.6}, "HSE06-D3 against r²SCAN+rVV10": {"on_each_member's_sign": {"agree": 6, "disagree": 0}, "on_each_pair's_order": {"agree": 14, "disagree": 0, "too_close_to_tell": 1}, "mean_difference": 0.015, "mean_absolute_difference_as_percent_of_the_mean_size": 1.8, "mean_absolute_difference_in_changes_between_members_as_percent_of_their_mean_size": 2.5}, "ωB97M-V against r²SCAN+rVV10": {"on_each_member's_sign": {"agree": 6, "disagree": 0}, "on_each_pair's_order": {"agree": 14, "disagree": 0, "too_close_to_tell": 1}, "mean_difference": 0.005, "mean_absolute_difference_as_percent_of_the_mean_size": 2.8, "mean_absolute_difference_in_changes_between_members_as_percent_of_their_mean_size": 5.9}}}]}